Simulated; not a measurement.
{"series": "Reactions with SiH(CH3)3 in the gas: exchange of ligands, by its Si–H, at a precursor's F", "what_changes": "the precursor, which may be a fragment of one or the product of its earlier exchanges, and may never have been made", "about": "These values are gathered from the members' own records, and the series may have further members that aren't given here. A pair of members is compared in the methods that have both. The methods disagree on it if two put it in opposite orders, each by more than any stated margin, and it's otherwise too close to tell if one is within that margin. Signs are counted likewise. A percentage is null where the mean size is within the margin. Agreement between methods doesn't show that they're right.", "quantities": [{"quantity": "the reaction's enthalpy at 298 K, in kJ/mol", "methods_and_checks": ["Single points in def2-TZVPD in PySCF, on ωB97X-D3(BJ) structures (or in a few cases ωB97X-V's) that the learned potential OrbMol-v2 proposed, with harmonic thermal terms. Each is one reaction of free molecules in the gas, which was listed by rule, and the pair may react faster in another way. Against measurements on small molecules, ωB97M-V missed three of our five marks. Its reaction enthalpies are off by 7 kJ/mol on average (8%) in 27 cases with no transition metal, which passed, and by 20 (24%) in 14 with one, which missed. Its 16 rates of abstraction are off threefold on average, which passed. Its 12 other rates are off twentyfold, and their changes between like cases by 106%, which missed. The worst are its only two of transition metals: Ti(NMe2)4 with NH3 is ten million times too slow, for no known reason, and Fe(CO)4 with H2, which changes spin, 20,000 times too fast. Its 20 activation energies are off by 7 kJ/mol (42%), which missed. In that order CCSD(T), which lacks that Ti case, is off by 6%, 16%, elevenfold, eightfold and 21%. Four more cases have no calculated rate. Nearly all the rates are of silanes and germanes, and none is of Mo, W, Ru, Rh or Ir, nor of an exchange between centres, a silylation, an addition to an oxo or a transfer of O."], "members": [{"member": "AlF3 + SiH(CH3)3 → AlHF2 + SiF(CH3)3", "ωB97M-V": 6.9, "PW6B95-D3(BJ)": 9.6, "PBE0-D3(BJ)": 11.1, "r²SCAN-D4": 11.8}, {"member": "GaF3 + SiH(CH3)3 → GaHF2 + SiF(CH3)3", "note": "Its own record has doubts.", "ωB97M-V": -105.7, "PW6B95-D3(BJ)": -102.1, "PBE0-D3(BJ)": -99.2, "r²SCAN-D4": -102.2}, {"member": "HfF4 + SiH(CH3)3 → HfHF3 + SiF(CH3)3", "ωB97M-V": 56.2, "PW6B95-D3(BJ)": 60.4, "PBE0-D3(BJ)": 62.8, "r²SCAN-D4": 64.5}, {"member": "InF3 + SiH(CH3)3 → InHF2 + SiF(CH3)3", "note": "Its own record has doubts.", "ωB97M-V": -142.2, "PW6B95-D3(BJ)": -139.4, "PBE0-D3(BJ)": -137.2, "r²SCAN-D4": -139.6}, {"member": "IrF6 + SiH(CH3)3 → IrHF5 + SiF(CH3)3 (IrF6 as a quartet) (IrHF5 as a quartet)", "note": "Its own record has doubts.", "ωB97M-V": -172.0, "PW6B95-D3(BJ)": -165.0, "PBE0-D3(BJ)": -160.4, "r²SCAN-D4": -149.8}, {"member": "MoF5 + SiH(CH3)3 → MoHF4 + SiF(CH3)3", "ωB97M-V": -70.4, "PW6B95-D3(BJ)": -64.9, "PBE0-D3(BJ)": -60.5, "r²SCAN-D4": -53.1}, {"member": "MoF6 + SiH(CH3)3 → MoHF5 + SiF(CH3)3", "note": "Its own record has doubts.", "ωB97M-V": -44.2, "PW6B95-D3(BJ)": -39.6, "PBE0-D3(BJ)": -34.0, "r²SCAN-D4": -15.6}, {"member": "MoO2F2 + SiH(CH3)3 → MoH(O)2F + SiF(CH3)3", "ωB97M-V": -34.6, "PW6B95-D3(BJ)": -28.3, "PBE0-D3(BJ)": -23.8, "r²SCAN-D4": -16.6}, {"member": "MoOF4 + SiH(CH3)3 → MoH(O)F3 + SiF(CH3)3", "note": "Its own record has doubts.", "ωB97M-V": -48.1, "PW6B95-D3(BJ)": -42.6, "PBE0-D3(BJ)": -38.3, "r²SCAN-D4": -26.5}, {"member": "NbF5 + SiH(CH3)3 → NbHF4 + SiF(CH3)3", "ωB97M-V": 2.8, "PW6B95-D3(BJ)": 5.6, "PBE0-D3(BJ)": 9.5, "r²SCAN-D4": 16.5}, {"member": "PtF6 + SiH(CH3)3 → PtHF5 + SiF(CH3)3 (PtF6 as a triplet) (PtHF5 as a triplet)", "note": "Its own record has doubts.", "ωB97M-V": -266.2, "PW6B95-D3(BJ)": -255.0, "PBE0-D3(BJ)": -247.8, "r²SCAN-D4": -229.3}, {"member": "ReF6 + SiH(CH3)3 → ReHF5 + SiF(CH3)3", "note": "Its own record has doubts.", "ωB97M-V": -73.0, "PW6B95-D3(BJ)": -67.9, "PBE0-D3(BJ)": -63.7, "r²SCAN-D4": -52.1}, {"member": "RhF6 + SiH(CH3)3 → RhHF5 + SiF(CH3)3 (RhF6 as a quartet) (RhHF5 as a quartet)", "note": "Its own record has doubts.", "ωB97M-V": -229.0, "PW6B95-D3(BJ)": -213.9, "PBE0-D3(BJ)": -205.0, "r²SCAN-D4": -174.5}, {"member": "RuF5 + SiH(CH3)3 → RuHF4 + SiF(CH3)3 (RuF5 as a quartet) (RuHF4 as a quartet)", "note": "Its own record has doubts.", "ωB97M-V": -249.7, "PW6B95-D3(BJ)": -239.7, "PBE0-D3(BJ)": -234.4, "r²SCAN-D4": -217.1}, {"member": "RuOF4 + SiH(CH3)3 → RuH(O)F3 + SiF(CH3)3", "note": "Its own record has doubts.", "ωB97M-V": -197.3, "PW6B95-D3(BJ)": -188.5, "PBE0-D3(BJ)": -184.0, "r²SCAN-D4": -167.6}, {"member": "SiF4 + SiH(CH3)3 → SiHF3 + SiF(CH3)3", "ωB97M-V": -12.7, "PW6B95-D3(BJ)": -11.8, "PBE0-D3(BJ)": -10.2, "r²SCAN-D4": -9.3}, {"member": "TaF5 + SiH(CH3)3 → TaHF4 + SiF(CH3)3", "ωB97M-V": 14.2, "PW6B95-D3(BJ)": 16.4, "PBE0-D3(BJ)": 19.2, "r²SCAN-D4": 24.0}, {"member": "TiF4 + SiH(CH3)3 → TiHF3 + SiF(CH3)3", "ωB97M-V": 34.5, "PW6B95-D3(BJ)": 41.7, "PBE0-D3(BJ)": 47.6, "r²SCAN-D4": 54.4}, {"member": "WF6 + SiH(CH3)3 → WHF5 + SiF(CH3)3", "note": "Its own record has doubts.", "ωB97M-V": 13.8, "PW6B95-D3(BJ)": 17.2, "PBE0-D3(BJ)": 20.8, "r²SCAN-D4": 29.7}, {"member": "WOF4 + SiH(CH3)3 → WH(O)F3 + SiF(CH3)3", "note": "Its own record has doubts.", "ωB97M-V": -24.9, "PW6B95-D3(BJ)": -20.7, "PBE0-D3(BJ)": -18.0, "r²SCAN-D4": -10.4}, {"member": "ZrF4 + SiH(CH3)3 → ZrHF3 + SiF(CH3)3", "ωB97M-V": 61.9, "PW6B95-D3(BJ)": 66.1, "PBE0-D3(BJ)": 69.0, "r²SCAN-D4": 70.4}], "agreement": {"margin": 4.0, "all methods": {"on_each_member's_sign": {"agree": 20, "disagree": 0, "too_close_to_tell": 1}, "on_each_pair's_order": {"agree": 204, "disagree": 1, "too_close_to_tell": 5}}, "PW6B95-D3(BJ) against ωB97M-V": {"on_each_member's_sign": {"agree": 20, "disagree": 0, "too_close_to_tell": 1}, "on_each_pair's_order": {"agree": 206, "disagree": 0, "too_close_to_tell": 4}, "mean_difference": 5.59, "mean_absolute_difference_as_percent_of_the_mean_size": 6.3, "mean_absolute_difference_in_changes_between_members_as_percent_of_their_mean_size": 3.2}, "PBE0-D3(BJ) against ωB97M-V": {"on_each_member's_sign": {"agree": 20, "disagree": 0, "too_close_to_tell": 1}, "on_each_pair's_order": {"agree": 206, "disagree": 0, "too_close_to_tell": 4}, "mean_difference": 9.68, "mean_absolute_difference_as_percent_of_the_mean_size": 10.9, "mean_absolute_difference_in_changes_between_members_as_percent_of_their_mean_size": 4.8}, "r²SCAN-D4 against ωB97M-V": {"on_each_member's_sign": {"agree": 20, "disagree": 0, "too_close_to_tell": 1}, "on_each_pair's_order": {"agree": 204, "disagree": 1, "too_close_to_tell": 5}, "mean_difference": 18.4, "mean_absolute_difference_as_percent_of_the_mean_size": 20.8, "mean_absolute_difference_in_changes_between_members_as_percent_of_their_mean_size": 12.3}}}, {"quantity": "the enthalpy of the fastest path's highest saddle over the free reactants at 298 K, in kJ/mol", "methods_and_checks": ["Single points in def2-TZVPD in PySCF, on ωB97X-D3(BJ) structures (or in a few cases ωB97X-V's) that the learned potential OrbMol-v2 proposed, with harmonic thermal terms. Each is one reaction of free molecules in the gas, which was listed by rule, and the pair may react faster in another way. Against measurements on small molecules, ωB97M-V missed three of our five marks. Its reaction enthalpies are off by 7 kJ/mol on average (8%) in 27 cases with no transition metal, which passed, and by 20 (24%) in 14 with one, which missed. Its 16 rates of abstraction are off threefold on average, which passed. Its 12 other rates are off twentyfold, and their changes between like cases by 106%, which missed. The worst are its only two of transition metals: Ti(NMe2)4 with NH3 is ten million times too slow, for no known reason, and Fe(CO)4 with H2, which changes spin, 20,000 times too fast. Its 20 activation energies are off by 7 kJ/mol (42%), which missed. In that order CCSD(T), which lacks that Ti case, is off by 6%, 16%, elevenfold, eightfold and 21%. Four more cases have no calculated rate. Nearly all the rates are of silanes and germanes, and none is of Mo, W, Ru, Rh or Ir, nor of an exchange between centres, a silylation, an addition to an oxo or a transfer of O."], "members": [{"member": "AlF3 + SiH(CH3)3 → AlHF2 + SiF(CH3)3", "ωB97M-V": 6.0, "PW6B95-D3(BJ)": 2.5, "PBE0-D3(BJ)": 3.4, "r²SCAN-D4": 0.2}, {"member": "GaF3 + SiH(CH3)3 → GaHF2 + SiF(CH3)3", "note": "Its own record has doubts.", "ωB97M-V": -23.5, "PW6B95-D3(BJ)": -23.2, "PBE0-D3(BJ)": -23.0, "r²SCAN-D4": -30.3}, {"member": "HfF4 + SiH(CH3)3 → HfHF3 + SiF(CH3)3", "ωB97M-V": 72.2, "PW6B95-D3(BJ)": 69.2, "PBE0-D3(BJ)": 75.3, "r²SCAN-D4": 72.2}, {"member": "InF3 + SiH(CH3)3 → InHF2 + SiF(CH3)3", "note": "Its own record has doubts.", "ωB97M-V": -31.2, "PW6B95-D3(BJ)": -31.8, "PBE0-D3(BJ)": -31.0, "r²SCAN-D4": -35.7}, {"member": "MoF5 + SiH(CH3)3 → MoHF4 + SiF(CH3)3", "ωB97M-V": 6.0, "PW6B95-D3(BJ)": 3.3, "PBE0-D3(BJ)": 6.8, "r²SCAN-D4": 4.6}, {"member": "MoF6 + SiH(CH3)3 → MoHF5 + SiF(CH3)3", "note": "Its own record has doubts.", "ωB97M-V": 54.9, "PW6B95-D3(BJ)": 47.0, "PBE0-D3(BJ)": 55.0, "r²SCAN-D4": 54.7}, {"member": "MoO2F2 + SiH(CH3)3 → MoH(O)2F + SiF(CH3)3", "ωB97M-V": 40.8, "PW6B95-D3(BJ)": 37.7, "PBE0-D3(BJ)": 39.9, "r²SCAN-D4": 41.0}, {"member": "MoOF4 + SiH(CH3)3 → MoH(O)F3 + SiF(CH3)3", "note": "Its own record has doubts.", "ωB97M-V": 54.6, "PW6B95-D3(BJ)": 50.6, "PBE0-D3(BJ)": 56.3, "r²SCAN-D4": 56.6}, {"member": "NbF5 + SiH(CH3)3 → NbHF4 + SiF(CH3)3", "ωB97M-V": 47.1, "PW6B95-D3(BJ)": 45.8, "PBE0-D3(BJ)": 49.9, "r²SCAN-D4": 48.3}, {"member": "ReF6 + SiH(CH3)3 → ReHF5 + SiF(CH3)3", "note": "Its own record has doubts.", "ωB97M-V": 33.7, "PW6B95-D3(BJ)": 27.6, "PBE0-D3(BJ)": 33.1, "r²SCAN-D4": 32.3}, {"member": "RuF5 + SiH(CH3)3 → RuHF4 + SiF(CH3)3 (RuF5 as a quartet) (RuHF4 as a quartet)", "note": "Its own record has doubts.", "ωB97M-V": -101.8, "PW6B95-D3(BJ)": -99.5, "PBE0-D3(BJ)": -96.8, "r²SCAN-D4": -99.7}, {"member": "RuOF4 + SiH(CH3)3 → RuH(O)F3 + SiF(CH3)3", "note": "Its own record has doubts.", "ωB97M-V": 18.2, "PW6B95-D3(BJ)": 11.4, "PBE0-D3(BJ)": 17.5, "r²SCAN-D4": 9.4}, {"member": "SiF4 + SiH(CH3)3 → SiHF3 + SiF(CH3)3", "ωB97M-V": 138.3, "PW6B95-D3(BJ)": 133.9, "PBE0-D3(BJ)": 136.0, "r²SCAN-D4": 134.3}, {"member": "TaF5 + SiH(CH3)3 → TaHF4 + SiF(CH3)3", "ωB97M-V": 40.8, "PW6B95-D3(BJ)": 41.3, "PBE0-D3(BJ)": 45.4, "r²SCAN-D4": 44.3}, {"member": "TiF4 + SiH(CH3)3 → TiHF3 + SiF(CH3)3", "ωB97M-V": 86.3, "PW6B95-D3(BJ)": 82.0, "PBE0-D3(BJ)": 85.3, "r²SCAN-D4": 82.4}, {"member": "WF6 + SiH(CH3)3 → WHF5 + SiF(CH3)3", "note": "Its own record has doubts.", "ωB97M-V": 79.9, "PW6B95-D3(BJ)": 72.9, "PBE0-D3(BJ)": 79.0, "r²SCAN-D4": 77.5}, {"member": "WOF4 + SiH(CH3)3 → WH(O)F3 + SiF(CH3)3", "note": "Its own record has doubts.", "ωB97M-V": 51.4, "PW6B95-D3(BJ)": 49.5, "PBE0-D3(BJ)": 54.7, "r²SCAN-D4": 55.5}, {"member": "ZrF4 + SiH(CH3)3 → ZrHF3 + SiF(CH3)3", "ωB97M-V": 77.2, "PW6B95-D3(BJ)": 73.6, "PBE0-D3(BJ)": 78.9, "r²SCAN-D4": 75.2}], "agreement": {"margin": 4.0, "all methods": {"on_each_member's_sign": {"agree": 16, "disagree": 0, "too_close_to_tell": 2}, "on_each_pair's_order": {"agree": 142, "disagree": 0, "too_close_to_tell": 11}}, "PW6B95-D3(BJ) against ωB97M-V": {"on_each_member's_sign": {"agree": 16, "disagree": 0, "too_close_to_tell": 2}, "on_each_pair's_order": {"agree": 144, "disagree": 0, "too_close_to_tell": 9}, "mean_difference": -3.17, "mean_absolute_difference_as_percent_of_the_mean_size": 6.6, "mean_absolute_difference_in_changes_between_members_as_percent_of_their_mean_size": 5.5}, "PBE0-D3(BJ) against ωB97M-V": {"on_each_member's_sign": {"agree": 17, "disagree": 0, "too_close_to_tell": 1}, "on_each_pair's_order": {"agree": 145, "disagree": 0, "too_close_to_tell": 8}, "mean_difference": 0.822, "mean_absolute_difference_as_percent_of_the_mean_size": 3.4, "mean_absolute_difference_in_changes_between_members_as_percent_of_their_mean_size": 4.4}, "r²SCAN-D4 against ωB97M-V": {"on_each_member's_sign": {"agree": 17, "disagree": 0, "too_close_to_tell": 1}, "on_each_pair's_order": {"agree": 145, "disagree": 0, "too_close_to_tell": 8}, "mean_difference": -1.56, "mean_absolute_difference_as_percent_of_the_mean_size": 5.6, "mean_absolute_difference_in_changes_between_members_as_percent_of_their_mean_size": 7.1}}}]}